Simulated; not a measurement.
{"formula": "Y2VRu5Si2", "space_group": "P4/mbm", "property": "orbital make-up of the electronic states", "method": {"name": "r²SCAN, with Löwdin's projections of the states", "program": "our DFT code", "known_error": "In our tests on 61 crystals, our DFT code and VASP agreed within 0.05 eV on a centre and 1 point on a share nine times in ten, but another choice of orbitals often changes a share by 10 to 60% of itself, and typically moves a centre by 0.1 eV, or by 0.3 for an early metal's d and 0.7 for a metal's p."}, "notes": ["Our DFT code projects the states on free atoms' orbitals, made orthogonal by Löwdin's method, and our own script averages over energy, so counts and shares are approximate.", "A shell's centre is the mean energy of the middle 80% of its filled states, over all its element's atoms, and its marks are the means around their 10% and 90% points. Its count includes its share of the bonds, so a formally empty shell has one too.", "Energies are from the Fermi level, and states are counted down to −12 eV, or −17 for Y 4d, V 3d and Si 3p. A shell may have gaps between its marks, so its centre is a mean and needn't be a level. Weight in a distant band can pull a mark far out, and the centre too.", "Densities of states are of both spins, and are converged to about 5%, except beside narrow peaks and in dips. Those at the Fermi level are averaged over about 0.1 eV, so beside a steep edge they take in its tail.", "The rest of the states lies in shells that aren't named, such as most elements' outer s, or in no orbital, as between the atoms. Most metals' empty p shells aren't projected on, so their neighbours' counts and shares take in part of that weight.", "The d shell of Y is wide enough to take in part of the neighbours' states, so its weight in the filled states and at the Fermi level can be too high."], "structure": {"cell": {"a": 9.929, "c": 3.17}, "sites": [["Y", "4g", 0.173, 0.673, 0], ["V", "2a", 0, 0, 0], ["Ru", "2c", 0, 0.5, 0.5], ["Ru", "8j", 0.0663, 0.2035, 0.5], ["Si", "4g", 0.3724, 0.8724, 0]], "relaxed_in": "r²SCAN", "starting_structure": "a guess, made by putting other elements into a known structure and scaling its cell"}, "values": {"filled_shells": {"Y 4d": {"electrons_per_atom": 2.1, "centre_eV": -2.46, "lower_mark_eV": -5.9, "upper_mark_eV": -0.6}, "V 3d": {"electrons_per_atom": 3.7, "centre_eV": -2.07, "lower_mark_eV": -3.6, "upper_mark_eV": -0.6}, "Ru 4d": {"electrons_per_atom": 7.5, "centre_eV": -2.36, "lower_mark_eV": -4.6, "upper_mark_eV": -0.7}, "Si 3p": {"electrons_per_atom": 2.6, "centre_eV": -4.08, "lower_mark_eV": -5.8, "upper_mark_eV": -1.3}}, "states_at_the_fermi_level_per_eV_per_atom": 0.32, "mean_states_per_eV_per_atom_in_ranges_from_the_fermi_level": {"−1.5 to 0 eV": 0.99, "−0.3 to 0 eV": 0.61, "0 to 0.3 eV": 0.17, "0 to 1.5 eV": 0.69}, "shares_at_the_fermi_level_percent": {"Ru 4d": 48, "Y 4d": 12, "Si 3p": 11, "V 3d": 9, "the rest": 19}, "states_at_the_fermi_level_per_eV_per_atom_of_its_element": {"Y 4d": 0.19, "V 3d": 0.29, "Ru 4d": 0.31, "Si 3p": 0.18}}, "ground_state": {"method": "r²SCAN", "program": "our DFT code", "energy_above_hull_meV_per_atom": 8, "magnetic_order": "none"}, "notes_on_the_results": {"notes": ["Within 1.5 eV of the Fermi level the density of states, per eV and atom and averaged over about 0.1 eV, is highest (2.07) at +1.15 eV. It stays above half of that from +0.98 to +1.48 eV. Within 1.5 eV of the Fermi level it is lowest (0.12) at +0.25 eV."]}, "run_times": {"this_property": ["Our DFT code, r²SCAN single point with density of states (20 atoms, 176 k-points, 1,029-point k-mesh for the density of states): 81 s on 16 vCPUs (Intel Xeon)."]}}